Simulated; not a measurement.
{"series": "Adsorption of the methylsilanes on bare CoSi₂(111), ending in a Si–Co–Si trilayer", "what_changes": "the number of methyl groups", "about": "These values are gathered from the members' own records, and the series may have further members that aren't given here. A pair of members is compared in the methods that have both. The methods disagree on it if two put it in opposite orders, each by more than any stated margin, and it's otherwise too close to tell if one is within that margin. Signs are counted likewise. A percentage is null where the mean size is within the margin. Agreement between methods doesn't show that they're right.", "quantities": [{"quantity": "adsorption energy, in eV", "methods_and_checks": ["Plane-wave PAW DFT, with one adsorbate in a periodic slab's cell. A learned potential proposed the poses, r²SCAN+rVV10 relaxed the best, and the other functionals took its lowest structure, which they relaxed again on metals and left as it was elsewhere, so another form may be lower in them. Each value is for the lowest structure found in which the adsorbate stays whole, counted from the clean slab and the free adsorbate, and is negative for binding. A member that reacted in every start, or in effect in its lowest structure, is missing. Reactions weren't searched for and no barrier was calculated, so a member with no remark on a lower product may be only metastable too. Members can also differ in their cell, as each one's coverage shows, and unlike surfaces in their slab's thickness and in how fully they're ended."], "members": [{"member": "SiH4", "note": "0.9 per nm²; no bond to the surface; the search also met a lower product of a reaction, at -1.72 eV in r²SCAN+rVV10; its class is unchecked against measurements", "r²SCAN+rVV10": -0.2, "rev-vdW-DF2": -0.2, "vdW-DF2": -0.19}, {"member": "SiHMe3", "note": "0.9 per nm²; H partly bonded to the surface's Si at 1.72 Å; the search also met a lower product of a reaction, at -1.61 eV in r²SCAN+rVV10; its class is unchecked against measurements", "r²SCAN+rVV10": -0.53, "rev-vdW-DF2": -0.43, "vdW-DF2": -0.33}, {"member": "SiMe4", "note": "0.9 per nm²; no bond to the surface; its class is unchecked against measurements", "r²SCAN+rVV10": -0.38, "rev-vdW-DF2": -0.37, "vdW-DF2": -0.36}], "agreement": {"margin": 0.05, "all methods": {"on_each_member's_sign": {"agree": 3, "disagree": 0}, "on_each_pair's_order": {"agree": 2, "disagree": 0, "too_close_to_tell": 1}}, "rev-vdW-DF2 against r²SCAN+rVV10": {"on_each_member's_sign": {"agree": 3, "disagree": 0}, "on_each_pair's_order": {"agree": 3, "disagree": 0}, "mean_difference": 0.0367, "mean_absolute_difference_as_percent_of_the_mean_size": 9.9, "mean_absolute_difference_in_changes_between_members_as_percent_of_their_mean_size": 30.3}, "vdW-DF2 against r²SCAN+rVV10": {"on_each_member's_sign": {"agree": 3, "disagree": 0}, "on_each_pair's_order": {"agree": 2, "disagree": 0, "too_close_to_tell": 1}, "mean_difference": 0.0767, "mean_absolute_difference_as_percent_of_the_mean_size": 20.7, "mean_absolute_difference_in_changes_between_members_as_percent_of_their_mean_size": 57.6}}}]}